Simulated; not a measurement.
{"material": "Fm-3m PbTe(100) on Cmc2₁ Rb₂S₃(110)", "family": "junctions of semiconductors and insulators", "design": {"substrate": "Rb2S3", "film": "PbTe", "fit": 1}, "method": "One abrupt interface between two stoichiometric slabs in vacuum, at 0 K, with the film strained to the substrate. Indices are on the axes of each space group's standard setting. Each crystal was relaxed beforehand in r²SCAN+rVV10 in VASP. The learned potential PET-MAD ranked its faces and endings, and with D3 chose the arrangement, and but for magnetic metals and some other magnets set the film's thinning and inner displacements and each slab's far face, which DFT holds as they are. r²SCAN+rVV10 in our DFT code (PAW, 480 eV, dipole correction) relaxed up to 6 Å on each side of the interface, and the same atoms of each slab alone, for up to three pairs of endings. The values are those of the pair with the highest work of separation less the cost of its two cuts, which is the potential's less what the bare slabs gain in DFT. Band edges are those of the unstrained bulk crystals in HSE06, plus any spin–orbit shift, lined up by the atoms' potentials in each slab's middle, and followed to the interface along any field there. The spin–orbit shifts of PbTe are HSE06's own, on that build. They're how far the whole zone's edges move, against the mean potential, when the coupling is turned on. The spin–orbit shifts of Rb₂S₃ are from r²SCAN in VASP.", "check_against_measurements": {"summary": "The valence offsets were compared with published measurements on 103 pairs, whatever face was measured, and the conduction offsets on 40, many of them derived from measured gaps. They were 0.91 and 0.93 eV off (root mean square). Half of the valence offsets were within 0.38 eV, but 19 missed by over 1 eV, and the worst by 3.9 eV. Sorted afterwards, those with a face that is said to be made neutral by a partly filled plane, or with a warning of a field, did no better than predicting no change, and those with a gap of over 6 eV were about 1.2 eV off. The work and the dipole are unchecked. About a fifth of the library was added after this comparison: most of its magnets, ordered alloys and semimetals, every crystal of over 24 atoms, and those with Pr, Nd or a noble gas.", "properties": {"valence offset": {"bar": "missed, with a mean error in a change of 0.92 eV, against a bar of 0.35 and 1.76 for predicting no change", "least_change_taken_as_resolved": "0.95 eV"}, "conduction offset": {"bar": "missed, with a mean error in a change of 0.70 eV, against a bar of 0.35 and 1.42 for predicting no change", "least_change_taken_as_resolved": "0.95 eV"}}}, "known_limit": "Our DFT code often warns that a k-mesh, which is shifted off Γ, lacks the crystal's symmetry. For 107 bulk crystals with that warning, the HSE06 gaps were within 0.1 eV of VASP's. Its effect on the slabs is untested.", "warnings": ["Nothing tests how far the two crystals would react in time, or whether this interface could be grown. Other faces, endings or oxygen contents can give very different values."], "caution": "Some of these results are doubtful; see the notes after them.", "substrate": {"formula": "Rb2S3", "space_group": "Cmc2_1", "lattice_lengths_A": [7.463, 10.368, 7.638], "face": "(110)", "cells_in_the_ending": 1, "outer_planes_before_relaxing": "RbS, S at 1.3 Å, RbS at 2.1 Å, RbS at 3.1 Å", "on_the_relaxed_bare_face": "each element's outermost atom lies at a depth of 0.0 Å for S and 0.0 Å for Rb", "hse06_gap_eV": 2.4, "r2scan_rvv10_gap_without_spin_orbit_coupling_eV": 1.59, "spin_orbit_coupling_included": true, "bare_ionisation_energy_eV": 4.1, "bare_electron_affinity_eV": 1.7}, "film": {"formula": "PbTe", "space_group": "Fm-3m", "lattice_lengths_A": [6.508, 6.508, 6.508], "face": "(100)", "cells_in_the_ending": 1, "outer_planes_before_relaxing": "PbTe, PbTe at 3.3 Å", "on_the_relaxed_bare_face": "each element's outermost atom lies at a depth of 0.0 Å for Te and 0.2 Å for Pb", "note": "The lattice lengths are the unstrained crystal's, and the bare levels the strained film's.", "hse06_gap_eV": 0.2, "r2scan_rvv10_gap_without_spin_orbit_coupling_eV": 1.03, "spin_orbit_coupling_included": true, "bare_ionisation_energy_eV": 4.68, "bare_electron_affinity_eV": 4.48}, "fit": "7 cells of PbTe(100) on 3 of Rb₂S₃(110), with [013] along [1-1-2], in 146.4 Å² and 188 atoms; the film is strained by +2.3% and −3.5% in the plane and +0.2% along its normal", "values": {"valence_offset_eV": 0.4, "conduction_offset_eV": -1.8, "work_of_separation_J_per_m2": 0.28, "shortest_distance_across_A": 2.93, "interface_dipole_eV": 0.98, "alignment": "straddling (type I), with the lower conduction edge in PbTe and the higher valence edge in PbTe"}, "standard_errors": {}, "definitions": {"valence_offset_eV": "The film's valence edge less the substrate's.", "conduction_offset_eV": "The film's conduction edge less the substrate's.", "work_of_separation_J_per_m2": "The energy to part the interface into two relaxed slabs, with the film still strained.", "shortest_distance_across_A": "The shortest distance between an atom of the substrate and one of the film.", "interface_dipole_eV": "How far joining raises the film's levels against the substrate's, from where a common vacuum level puts them."}, "search": ["the learned potential PET-MAD, with D3's dispersion, relaxed 32 placings, and has a work of separation of 0.30 J/m² for this one", "Rb₂S₃ ends, before relaxing and in one cell of its face, in RbS, S at 1.3 Å, RbS at 2.1 Å, RbS at 3.1 Å", "PbTe ends, before relaxing and in one cell of its face, in PbTe, PbTe at 3.3 Å"], "other_endings": [], "bonding": "shortest distance across 2.93 Å (Pb–S, the film's atom first); contacts within 1.17 times their covalent radii and 0.7 Å of both atoms' shortest: Pb–S 0.7 per nm² at 2.93 Å, Te–Rb 3.4 per nm² at 3.55–4.10 Å, Pb–Rb 2.7 per nm² at 3.75–3.89 Å", "structure": {"cell_A": [[6.388, 7.638, 0.0], [-12.775, 7.638, 0.0], [0.0, 0.0, 53.76]], "symbols": "Rb S S Rb S S Rb S S Rb Rb S S Rb S S Rb S S Rb Rb S S Rb S S Rb S S Rb Rb S S Rb S S Rb S S Rb Rb S S Rb S S Rb S S Rb Rb S S Rb S S Rb S S Rb Rb S S Rb S S Rb S S Rb Rb S S Rb S S Rb S S Rb Rb S S Rb S S Rb S S Rb Pb Te Pb Te Pb Te Pb Te Pb Te Pb Te Pb Te Pb Te Pb Te Pb Te Pb Te Pb Te Pb Te Pb Te Pb Te Pb Te Pb Te Pb Te Pb Te Pb Te Pb Te Pb Te Pb Te Pb Te Pb Te Pb Te Pb Te Pb Te Pb Te Pb Te Pb Te Pb Te Pb Te Pb Te Pb Te Pb Te Pb Te Pb Te Pb Te Pb Te Pb Te Pb Te Pb Te Pb Te Pb Te Pb Te Pb Te Pb Te Pb Te", "substrate_atoms": 90, "positions_from_the_learned_potential_A": [[-5.64, 7.81, 7.22], [-2.44, 8.62, 7.19], [-3.54, 9.91, 8.39], [-9.12, 5.79, 9.01], [-5.92, 12.72, 9.25], [-4.14, 8.86, 10.09], [-0.93, 9.74, 10.22], [-6.5, 6.23, 10.9], [-7.85, 5.06, 11.98], [-4.66, 11.48, 12.26], [-3.45, 7.66, 13.12], [-0.24, 8.89, 13.38], [-1.58, 10.06, 14.47], [-7.12, 5.95, 15.08], [-3.9, 12.71, 15.34], [-2.19, 8.89, 16.09], [-5.35, 9.77, 16.35], [-4.5, 13.87, 16.96], [-5.85, 12.71, 18.05], [-2.63, 11.48, 18.31], [-1.46, 7.67, 19.16], [-4.6, 8.94, 19.44], [-6.03, 10.09, 20.45], [-5.17, 13.6, 21.16], [-8.35, 5.12, 21.34], [-0.31, 8.84, 22.06], [-3.56, 9.3, 22.62], [-8.95, 6.06, 23.09], [-3.73, 12.28, 24.1], [-0.48, 11.46, 23.98], [-12.03, 7.81, 7.22], [-8.83, 8.62, 7.19], [-9.93, 9.91, 8.39], [3.65, 5.79, 9.01], [0.47, 5.08, 9.25], [-10.53, 8.86, 10.09], [-7.32, 9.74, 10.22], [-6.5, 13.87, 10.9], [-7.85, 12.7, 11.98], [1.73, 3.84, 12.26], [-9.84, 7.66, 13.12], [-6.62, 8.89, 13.38], [-7.97, 10.06, 14.47], [-7.12, 13.59, 15.08], [2.49, 5.07, 15.34], [-8.57, 8.89, 16.09], [1.03, 2.13, 16.35], [1.88, 6.24, 16.96], [0.54, 5.07, 18.05], [-9.02, 11.48, 18.31], [-7.9, 7.68, 19.09], [-11.06, 8.96, 19.51], [0.33, 2.45, 20.6], [1.17, 5.92, 21.2], [-8.41, 12.74, 21.27], [-6.78, 8.86, 21.97], [-9.89, 9.56, 22.58], [3.91, 6.22, 22.97], [2.86, 4.95, 24.26], [-6.81, 11.51, 23.85], [0.75, 7.81, 7.22], [3.95, 8.62, 7.19], [-3.54, 2.27, 8.39], [-2.74, 5.79, 9.01], [-5.92, 5.08, 9.25], [2.24, 8.86, 10.09], [-0.93, 2.1, 10.22], [-0.11, 6.23, 10.9], [-1.46, 5.06, 11.98], [-4.66, 3.84, 12.26], [2.93, 7.66, 13.12], [-0.24, 1.25, 13.38], [-1.58, 2.42, 14.47], [-0.73, 5.95, 15.08], [-3.9, 5.07, 15.34], [4.2, 8.89, 16.09], [1.03, 9.77, 16.35], [-4.5, 6.24, 16.96], [-5.85, 5.07, 18.05], [-2.63, 3.84, 18.31], [4.93, 7.68, 19.14], [1.82, 8.91, 19.49], [0.41, 10.07, 20.53], [-5.19, 6.04, 21.05], [-2.14, 5.03, 21.74], [-0.33, 1.23, 22.16], [2.88, 9.53, 22.66], [-2.4, 6.31, 23.38], [-4.35, 6.17, 24.13], [-0.35, 3.86, 24.18], [-3.65, 11.59, 46.41], [-6.38, 9.94, 46.57], [-6.37, 9.94, 43.44], [-3.64, 11.57, 43.34], [-3.64, 11.57, 40.06], [-6.38, 9.94, 40.06], [-6.38, 9.94, 36.79], [-3.64, 11.57, 36.79], [-3.64, 11.57, 33.53], [-6.38, 9.94, 33.53], [-6.33, 9.92, 30.07], [-3.62, 11.57, 30.28], [-3.67, 11.74, 26.95], [-6.31, 9.85, 26.95], [-8.22, 12.68, 46.41], [1.83, 3.39, 46.57], [1.84, 3.39, 43.44], [-8.2, 12.66, 43.34], [-8.2, 12.66, 40.06], [1.84, 3.39, 40.06], [1.84, 3.39, 36.79], [-8.2, 12.66, 36.79], [-8.2, 12.66, 33.53], [1.84, 3.39, 33.53], [1.85, 3.39, 30.23], [-8.21, 12.64, 30.22], [4.25, 5.14, 26.92], [1.82, 3.26, 27.09], [-0.0, 6.14, 46.41], [-2.73, 4.48, 46.57], [-2.72, 4.48, 43.44], [0.01, 6.11, 43.34], [0.01, 6.12, 40.06], [-2.73, 4.48, 40.06], [-2.73, 4.48, 36.79], [0.01, 6.12, 36.79], [0.01, 6.12, 33.53], [-2.73, 4.48, 33.53], [-2.73, 4.51, 30.21], [0.01, 6.12, 30.22], [-0.06, 6.25, 27.18], [-2.64, 4.37, 27.08], [-4.57, 7.23, 46.41], [-7.29, 5.58, 46.57], [-7.29, 5.57, 43.44], [-4.55, 7.2, 43.34], [-4.55, 7.21, 40.06], [-7.29, 5.57, 40.06], [-7.29, 5.57, 36.79], [-4.55, 7.21, 36.79], [-4.55, 7.21, 33.53], [-7.29, 5.57, 33.53], [-7.28, 5.58, 30.23], [-4.53, 7.19, 30.27], [-4.45, 7.12, 26.84], [-7.22, 5.57, 27.1], [-9.13, 8.32, 46.41], [-5.47, 14.31, 46.57], [-5.46, 14.3, 43.44], [-9.11, 8.29, 43.34], [-9.11, 8.3, 40.06], [-5.46, 14.3, 40.06], [-5.46, 14.3, 36.79], [-9.11, 8.3, 36.79], [-9.11, 8.3, 33.53], [-5.46, 14.3, 33.53], [-5.47, 14.25, 30.14], [-9.11, 8.28, 30.23], [-9.12, 8.26, 27.18], [-5.51, 14.28, 27.03], [-0.92, 1.77, 46.41], [2.74, 7.76, 46.57], [2.75, 7.75, 43.44], [-0.9, 1.75, 43.34], [-0.9, 1.75, 40.06], [2.75, 7.75, 40.06], [2.75, 7.75, 36.79], [-0.9, 1.75, 36.79], [-0.9, 1.75, 33.53], [2.75, 7.75, 33.53], [2.79, 7.7, 30.2], [-0.89, 1.72, 30.32], [-0.93, 1.64, 27.32], [2.71, 7.81, 27.0], [0.91, 10.5, 46.41], [-1.82, 8.85, 46.57], [-1.81, 8.85, 43.44], [0.92, 10.48, 43.34], [0.92, 10.48, 40.06], [-1.81, 8.85, 40.06], [-1.81, 8.85, 36.79], [0.92, 10.48, 36.79], [0.92, 10.48, 33.53], [-1.81, 8.85, 33.53], [-1.9, 8.88, 30.12], [0.93, 10.46, 30.31], [0.94, 10.57, 27.33], [-1.75, 8.86, 26.89]], "relaxed_positions_A": [[-5.64, 7.81, 7.22], [-2.44, 8.62, 7.19], [-3.54, 9.91, 8.39], [-9.12, 5.79, 9.01], [-5.92, 12.72, 9.25], [-4.14, 8.86, 10.09], [-0.93, 9.74, 10.22], [-6.5, 6.23, 10.9], [-7.85, 5.06, 11.98], [-4.66, 11.48, 12.26], [-3.45, 7.66, 13.12], [-0.24, 8.89, 13.38], [-1.58, 10.06, 14.47], [-7.12, 5.95, 15.08], [-3.9, 12.71, 15.34], [-2.19, 8.89, 16.09], [-5.35, 9.77, 16.35], [-4.5, 13.87, 16.96], [-5.85, 12.71, 18.05], [-2.63, 11.48, 18.31], [-1.46, 7.66, 19.18], [-4.59, 8.93, 19.44], [-6.02, 10.09, 20.44], [-5.18, 13.59, 21.17], [-8.36, 5.1, 21.29], [-0.32, 8.83, 22.04], [-3.57, 9.29, 22.67], [-8.93, 6.06, 23.04], [-3.71, 12.3, 24.05], [-0.47, 11.47, 23.96], [-12.03, 7.81, 7.22], [-8.83, 8.62, 7.19], [-9.93, 9.91, 8.39], [3.65, 5.79, 9.01], [0.47, 5.08, 9.25], [-10.53, 8.86, 10.09], [-7.32, 9.74, 10.22], [-6.5, 13.87, 10.9], [-7.85, 12.7, 11.98], [1.73, 3.84, 12.26], [-9.84, 7.66, 13.12], [-6.62, 8.89, 13.38], [-7.97, 10.06, 14.47], [-7.12, 13.59, 15.08], [2.49, 5.07, 15.34], [-8.57, 8.89, 16.09], [1.03, 2.13, 16.35], [1.88, 6.24, 16.96], [0.54, 5.07, 18.05], [-9.02, 11.48, 18.31], [-7.9, 7.68, 19.1], [-11.04, 8.96, 19.52], [0.34, 2.45, 20.6], [1.17, 5.92, 21.21], [-8.42, 12.72, 21.24], [-6.77, 8.87, 21.96], [-9.88, 9.56, 22.63], [3.91, 6.22, 22.93], [2.88, 4.95, 24.24], [-6.8, 11.56, 23.85], [0.75, 7.81, 7.22], [3.95, 8.62, 7.19], [-3.54, 2.27, 8.39], [-2.74, 5.79, 9.01], [-5.92, 5.08, 9.25], [2.24, 8.86, 10.09], [-0.93, 2.1, 10.22], [-0.11, 6.23, 10.9], [-1.46, 5.06, 11.98], [-4.66, 3.84, 12.26], [2.93, 7.66, 13.12], [-0.24, 1.25, 13.38], [-1.58, 2.42, 14.47], [-0.73, 5.95, 15.08], [-3.9, 5.07, 15.34], [4.2, 8.89, 16.09], [1.03, 9.77, 16.35], [-4.5, 6.24, 16.96], [-5.85, 5.07, 18.05], [-2.63, 3.84, 18.31], [4.94, 7.68, 19.15], [1.84, 8.91, 19.5], [0.43, 10.07, 20.53], [-5.2, 6.05, 21.06], [-2.15, 5.02, 21.71], [-0.33, 1.2, 22.14], [2.88, 9.53, 22.69], [-2.41, 6.29, 23.35], [-4.35, 6.14, 24.12], [-0.34, 3.85, 24.16], [-3.64, 11.58, 46.39], [-6.37, 9.92, 46.55], [-6.36, 9.92, 43.42], [-3.62, 11.55, 43.32], [-3.63, 11.56, 40.03], [-6.36, 9.92, 40.03], [-6.36, 9.92, 36.77], [-3.63, 11.56, 36.77], [-3.63, 11.56, 33.51], [-6.36, 9.92, 33.51], [-6.32, 9.92, 30.09], [-3.62, 11.57, 30.25], [-3.65, 11.71, 26.99], [-6.32, 9.86, 26.93], [-8.2, 12.67, 46.39], [1.85, 3.38, 46.55], [1.85, 3.37, 43.42], [-8.19, 12.64, 43.32], [-8.19, 12.65, 40.03], [1.85, 3.37, 40.03], [1.85, 3.37, 36.77], [-8.19, 12.65, 36.77], [-8.19, 12.65, 33.51], [1.85, 3.37, 33.51], [1.85, 3.39, 30.23], [-8.2, 12.64, 30.21], [4.3, 5.11, 26.99], [1.81, 3.29, 27.07], [0.01, 6.12, 46.39], [-2.72, 4.47, 46.55], [-2.71, 4.46, 43.42], [0.03, 6.09, 43.32], [0.02, 6.1, 40.03], [-2.71, 4.46, 40.03], [-2.71, 4.46, 36.77], [0.02, 6.1, 36.77], [0.02, 6.1, 33.51], [-2.71, 4.46, 33.51], [-2.73, 4.5, 30.22], [0.02, 6.12, 30.22], [-0.04, 6.24, 27.18], [-2.64, 4.39, 27.06], [-4.55, 7.21, 46.39], [-7.28, 5.56, 46.55], [-7.27, 5.55, 43.42], [-4.54, 7.19, 43.32], [-4.54, 7.19, 40.03], [-7.28, 5.56, 40.03], [-7.28, 5.56, 36.77], [-4.54, 7.19, 36.77], [-4.54, 7.19, 33.51], [-7.28, 5.56, 33.51], [-7.28, 5.58, 30.22], [-4.53, 7.18, 30.24], [-4.44, 7.12, 26.87], [-7.24, 5.59, 27.07], [-9.11, 8.3, 46.39], [-5.45, 14.29, 46.55], [-5.45, 14.28, 43.42], [-9.1, 8.28, 43.32], [-9.1, 8.28, 40.03], [-5.45, 14.28, 40.03], [-5.45, 14.28, 36.77], [-9.1, 8.28, 36.77], [-9.1, 8.28, 33.51], [-5.45, 14.28, 33.51], [-5.47, 14.25, 30.14], [-9.1, 8.28, 30.22], [-9.12, 8.28, 27.17], [-5.5, 14.28, 26.98], [-0.9, 1.76, 46.39], [2.76, 7.74, 46.55], [2.76, 7.74, 43.42], [-0.89, 1.73, 43.32], [-0.89, 1.74, 40.03], [2.76, 7.74, 40.03], [2.76, 7.74, 36.77], [-0.89, 1.74, 36.77], [-0.89, 1.74, 33.51], [2.76, 7.74, 33.51], [2.78, 7.71, 30.22], [-0.88, 1.72, 30.31], [-0.92, 1.65, 27.31], [2.71, 7.81, 26.99], [0.92, 10.49, 46.39], [-1.8, 8.83, 46.55], [-1.8, 8.83, 43.42], [0.94, 10.46, 43.32], [0.94, 10.47, 40.03], [-1.8, 8.83, 40.03], [-1.8, 8.83, 36.77], [0.94, 10.47, 36.77], [0.94, 10.47, 33.51], [-1.8, 8.83, 33.51], [-1.9, 8.88, 30.13], [0.94, 10.45, 30.3], [0.95, 10.54, 27.31], [-1.76, 8.87, 26.86]], "largest_force_eV_per_A": 0.077}, "notes_on_the_results": {"warnings": ["Spin–orbit coupling may close or invert PbTe's gap, so its edges may be out by a few tenths of an eV.", "The comparison with measurements had no search of the whole zone, and took every spin–orbit shift from r²SCAN, so it doesn't test how the edges of PbTe are found here."]}, "run_times": ["structure search with the learned potential PET-MAD and D3 (188 atoms): 220 s on 16 vCPUs (AMD EPYC).", "r²SCAN+rVV10 potentials and edges of a bulk crystal in our DFT code, 2 runs (2 to 10 atoms): 8 to 9 s each on 16 vCPUs (AMD EPYC, Intel Xeon).", "HSE06 band edges of a bulk crystal in our DFT code, 2 runs (2 to 10 atoms): 7 to 13 s each on 16 vCPUs (AMD EPYC).", "r²SCAN+rVV10 relaxation of a slab in our DFT code, 3 runs (90 to 188 atoms): 101 to 1,510 s each on 16 vCPUs (Intel Xeon).", "r²SCAN+rVV10 single point of a slab in our DFT code, 3 runs (90 to 188 atoms): 36 to 286 s each on 16 vCPUs (Intel Xeon).", "HSE06 band edges of Rb₂S₃, at listed points and over the zone, in our DFT code (10 atoms): 16 s on 16 vCPUs (AMD EPYC).", "HSE06 band edges of PbTe, at listed points and over the zone, in our DFT code (2 atoms): 8 s on 16 vCPUs (AMD EPYC).", "HSE06 band edges of PbTe over the zone, without and with spin–orbit coupling, each started from r²SCAN, in our DFT code (2 atoms): 23 s on 16 vCPUs (Intel Xeon)."]}